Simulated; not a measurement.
{"formula": "Mg3Ni2In", "space_group": "Fd-3m", "property": "Bader charges", "method": {"name": "r²SCAN, with Bader's analysis of the density", "program": "our DFT code", "known_error": "In our tests on over 100 crystals, our DFT code's and VASP's mean charges of an element differed by 0.01 e in the median, and by about 0.3 e at most, in perchlorates, where our DFT code's match a calculation with all the electrons."}, "notes": ["A Bader charge is not an oxidation state: in a salt it's usually smaller, and in an alloy it also counts how the atoms share the space.", "Our own script averages the atoms' charges, and gives any maximum of the density on a bond between two like atoms of a non-metal or metalloid to those atoms.", "Electrons between the atoms, as in an electride, count as an atom's unless the density has a maximum there."], "values": {"mean_charges_e": {"Mg": 1.41, "Ni": -1.93, "In": -0.38}, "mean_basin_volumes_Å3": {"Mg": 7.9, "Ni": 28.4, "In": 21.6}}, "structure": {"origin_choice": 2, "cell": {"a": 11.78}, "sites": [["Mg", "48f", 0.4333, 0.125, 0.125], ["Ni", "32e", 0.2106, 0.2106, 0.2106], ["In", "16c", 0, 0, 0]], "relaxed_in": "r²SCAN", "starting_structure": "a guess, made by putting other elements into another crystal's structure, and relaxing or resizing it with learned potentials"}, "ground_state": {"method": "r²SCAN", "program": "our DFT code", "energy_above_hull_meV_per_atom": 3, "magnetic_order": "none"}, "run_times": {"this_property": ["Our DFT code, r²SCAN single point with Bader charges (24 atoms, 6×6×6 k-mesh): 84 s on 4 vCPUs (Intel Xeon)."]}}